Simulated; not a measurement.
{"formula": "Mn4Al13Si4", "space_group": "F-43m", "property": "Bader charges", "method": {"name": "r²SCAN, with Bader's analysis of the density", "program": "our DFT code", "known_error": "In our tests on over 100 crystals, our DFT code's and VASP's mean charges of an element differed by 0.01 e in the median, and by about 0.3 e at most, in perchlorates, where our DFT code's match a calculation with all the electrons."}, "notes": ["Sites are numbered by element in the order of the structure's list, and are given only where an element's atoms differ by 0.05 e or more.", "A range is over the atoms of one site, which the magnetic order or its distortion makes unlike.", "A Bader charge is not an oxidation state: in a salt it's usually smaller, and in an alloy it also counts how the atoms share the space.", "Our own script averages the atoms' charges, and gives any maximum of the density on a bond between two like atoms of a non-metal or metalloid to those atoms.", "Electrons between the atoms, as in an electride, count as an atom's unless the density has a maximum there.", "The remaining notes are on the crystal's structure and ground state.", "r²SCAN can give a metal moments that are too large, or that the real one lacks, and can choose the wrong order."], "caution": "The crystal's structure or ground state is in some doubt; see the notes after the results.", "structure": {"cell": {"a": 10.761}, "sites": [["Mn", "16e", 0.343, 0.343, 0.343], ["Al", "4a", 0, 0, 0], ["Al", "24f", 0.3058, 0, 0], ["Al", "24g", 0.5605, 0.25, 0.25], ["Si", "16e", 0.1289, 0.1289, 0.1289]], "relaxed_in": "r²SCAN", "starting_structure": "a guess, made by putting other elements into another crystal's structure, and relaxing or resizing it with learned potentials"}, "values": {"mean_charges_e": {"Mn": -2.08, "Al": 1.1, "Si": -1.49}, "charges_of_unlike_sites_e": {"Mn": {"from": -2.12, "to": -1.94}, "Al1": 1.98, "Al2": {"from": 1.4, "to": 1.45}, "Al3": 0.62, "Si": {"from": -1.54, "to": -1.48}}, "mean_basin_volumes_Å3": {"Mn": 20.1, "Al": 11.3, "Si": 21.2}}, "ground_state": {"method": "r²SCAN", "program": "our DFT code", "energy_above_hull_meV_per_atom": 48, "magnetic_order": "ferrimagnetic", "kind_of_order_is_decided_in_this_method": false}, "notes_on_the_results": {"notes": ["The remaining notes are on the crystal's structure and ground state.", "The magnetic order is undecided, since the lowest states are too close to rank with confidence.", "In its magnetic order, a distortion strains the crystal by up to 0.3% and shifts atoms by up to 0.03 Å, which is averaged out in the structure that is given."]}, "run_times": {"this_property": ["Our DFT code, r²SCAN single point with Bader charges (21 atoms, 432 k-points, spin-polarised): 1.8 min on 16 vCPUs (AMD EPYC)."]}}